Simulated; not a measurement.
{"material": "I4₁/amd CaCrO₄(100) on Fd-3m Ge(111)", "family": "junctions of semiconductors and insulators", "design": {"substrate": "Ge", "film": "CaCrO4", "fit": 1}, "method": "One abrupt interface between two stoichiometric slabs in vacuum, at 0 K, with the film strained to the substrate. Indices are on the axes of each space group's standard setting. Each crystal was relaxed beforehand in r²SCAN+rVV10 in VASP. The learned potential PET-MAD ranked its faces and endings, and with D3 chose the arrangement, and but for magnetic metals and some other magnets set the film's thinning and inner displacements and each slab's far face, which DFT holds as they are. r²SCAN+rVV10 in our DFT code (PAW, 480 eV, dipole correction) relaxed up to 6 Å on each side of the interface, and the same atoms of each slab alone, for up to three pairs of endings. The values are those of the pair with the highest work of separation less the cost of its two cuts, which is the potential's less what the bare slabs gain in DFT. Band edges are those of the unstrained bulk crystals in HSE06, plus any spin–orbit shift from r²SCAN in VASP, lined up by the atoms' potentials in each slab's middle, and followed to the interface along any field there.", "check_against_measurements": {"summary": "The valence offsets were compared with published measurements on 103 pairs, whatever face was measured, and the conduction offsets on 40, many of them derived from measured gaps. They were 0.91 and 0.93 eV off (root mean square). Half of the valence offsets were within 0.38 eV, but 19 missed by over 1 eV, and the worst by 3.9 eV. Sorted afterwards, those with a face that is said to be made neutral by a partly filled plane, or with a warning of a field, did no better than predicting no change, and those with a gap of over 6 eV were about 1.2 eV off. The work and the dipole are unchecked. About a fifth of the library was added after this comparison: most of its magnets, ordered alloys and semimetals, every crystal of over 24 atoms, and those with Pr, Nd or a noble gas.", "properties": {"valence offset": {"bar": "missed, with a mean error in a change of 0.92 eV, against a bar of 0.35 and 1.76 for predicting no change", "least_change_taken_as_resolved": "0.95 eV"}, "conduction offset": {"bar": "missed, with a mean error in a change of 0.70 eV, against a bar of 0.35 and 1.42 for predicting no change", "least_change_taken_as_resolved": "0.95 eV"}}}, "known_limit": "Our DFT code often warns that a k-mesh, which is shifted off Γ, lacks the crystal's symmetry. For 107 bulk crystals with that warning, the HSE06 gaps were within 0.1 eV of VASP's. Its effect on the slabs is untested.", "warnings": ["Nothing tests how far the two crystals would react in time, or whether this interface could be grown. Other faces, endings or oxygen contents can give very different values."], "caution": "Some of these results are doubtful; see the notes after them.", "substrate": {"formula": "Ge", "space_group": "Fd-3m", "lattice_lengths_A": [5.658, 5.658, 5.658], "face": "(111)", "cells_in_the_ending": 1, "outer_planes_before_relaxing": "Ge, Ge at 0.8 Å", "hse06_gap_eV": 0.67, "r2scan_rvv10_gap_without_spin_orbit_coupling_eV": 0.44, "spin_orbit_coupling_included": true, "bare_ionisation_energy_eV": 4.84, "bare_electron_affinity_eV": 4.17}, "film": {"formula": "CaCrO4", "space_group": "I4_1/amd", "lattice_lengths_A": [7.217, 7.217, 6.256], "face": "(100)", "cells_in_the_ending": 1, "outer_planes_before_relaxing": "O₂, Ca₂Cr₂O₄ at 1.3 Å, O₂ at 2.6 Å", "on_the_relaxed_bare_face": "each element's outermost atom lies at a depth of 0.0 Å for O, 1.2 Å for Cr and 1.4 Å for Ca", "note": "The lattice lengths are the unstrained crystal's, and the bare levels the strained film's.", "hse06_gap_eV": 3.56, "r2scan_rvv10_gap_without_spin_orbit_coupling_eV": 2.47, "spin_orbit_coupling_included": false, "bare_ionisation_energy_eV": 8.77, "bare_electron_affinity_eV": 5.21}, "fit": "2 cells of CaCrO₄(100) on 6 of Ge(111), with [010] along [1-21], in 83.2 Å² and 210 atoms; the film is strained by −4.0% and −4.1% in the plane and +1.9% along its normal", "values": {"valence_offset_eV": -3.39, "conduction_offset_eV": -0.51, "work_of_separation_J_per_m2": 0.87, "shortest_distance_across_A": 1.88, "interface_dipole_eV": 0.53, "alignment": "staggered (type II), with the lower conduction edge in CaCrO₄ and the higher valence edge in Ge"}, "standard_errors": {"valence_offset_eV": 0.2, "conduction_offset_eV": 0.2, "interface_dipole_eV": 0.2}, "definitions": {"valence_offset_eV": "The film's valence edge less the substrate's.", "conduction_offset_eV": "The film's conduction edge less the substrate's.", "work_of_separation_J_per_m2": "The energy to part the interface into two relaxed slabs, with the film still strained.", "shortest_distance_across_A": "The shortest distance between an atom of the substrate and one of the film.", "interface_dipole_eV": "How far joining raises the film's levels against the substrate's, from where a common vacuum level puts them.", "standard_errors": "Rough allowances for tied endings, a field in a slab, charge in r²SCAN's bands or a semimetal's gap on the k-mesh. They aren't statistical, and leave out the method's own error."}, "search": ["the learned potential PET-MAD, with D3's dispersion, relaxed 32 placings, and has a work of separation of 0.88 J/m² for this one", "Ge ends, before relaxing and in one cell of its face, in Ge, Ge at 0.8 Å", "CaCrO₄ ends, before relaxing and in one cell of its face, in O₂, Ca₂Cr₂O₄ at 1.3 Å, O₂ at 2.6 Å", "the far face of Ge, away from the interface, is capped with hydrogen, which the count of atoms includes"], "other_endings": [], "bonding": "shortest distance across 1.88 Å (O–Ge, the film's atom first); contacts within 1.17 times their covalent radii and 0.7 Å of both atoms' shortest: O–Ge 4.8 per nm² at 1.88–1.93 Å, Ca–Ge 2.4 per nm² at 3.06 Å", "structure": {"cell_A": [[0.0, 6.93, 0.0], [-12.002, 0.0, 0.0], [0.0, 0.0, 56.0]], "symbols": "Ge Ge Ge Ge Ge Ge Ge Ge Ge Ge Ge Ge Ge Ge H Ge Ge Ge Ge Ge Ge Ge Ge Ge Ge Ge Ge Ge Ge H Ge Ge Ge Ge Ge Ge Ge Ge Ge Ge Ge Ge Ge Ge H Ge Ge Ge Ge Ge Ge Ge Ge Ge Ge Ge Ge Ge Ge H Ge Ge Ge Ge Ge Ge Ge Ge Ge Ge Ge Ge Ge Ge H Ge Ge Ge Ge Ge Ge Ge Ge Ge Ge Ge Ge Ge Ge H O O Ca Ca Cr Cr O O O O O O O O Ca Ca Cr Cr O O O O O O O O Ca Ca Cr Cr O O O O O O O O Ca Ca Cr Cr O O O O O O O O Ca Ca Cr Cr O O O O O O O O Ca Ca Cr Cr O O O O O O O O Ca Ca Cr Cr O O O O O O O O Ca Ca Cr Cr O O O O O O O O Ca Ca Cr Cr O O O O O O O O Ca Ca Cr Cr O O O O O O", "substrate_atoms": 90, "positions_from_the_learned_potential_A": [[-5.99, 1.16, 9.01], [-7.99, 2.31, 9.79], [-7.99, 2.31, 12.23], [-7.99, 0.0, 13.06], [-8.0, -0.0, 15.5], [-6.0, 1.15, 16.32], [-6.0, 1.15, 18.77], [-8.0, 2.31, 19.59], [-8.0, 2.31, 22.04], [-8.0, -0.0, 22.85], [-8.04, 0.01, 25.32], [-6.01, 1.15, 26.11], [-5.9, 1.21, 28.54], [-7.93, 2.33, 29.31], [-5.99, 1.16, 7.47], [-7.99, 4.62, 9.01], [-9.99, 5.78, 9.79], [-9.99, 5.78, 12.23], [-10.0, 3.47, 13.06], [-10.0, 3.46, 15.5], [-8.0, 4.62, 16.32], [-8.0, 4.62, 18.77], [-10.0, 5.77, 19.59], [-10.0, 5.77, 22.04], [-10.0, 3.46, 22.85], [-9.99, 3.44, 25.29], [-8.0, 4.61, 26.11], [-8.12, 4.67, 28.55], [-10.03, 5.7, 29.68], [-7.99, 4.62, 7.47], [-1.99, 1.16, 9.01], [-3.99, 2.31, 9.79], [-3.99, 2.31, 12.23], [-3.99, 0.0, 13.06], [-4.0, -0.0, 15.5], [-2.0, 1.15, 16.32], [-2.0, 1.15, 18.77], [-4.0, 2.31, 19.59], [-4.0, 2.31, 22.04], [-4.0, -0.0, 22.85], [-4.03, 6.9, 25.29], [-2.02, 1.13, 26.04], [-2.15, 1.19, 28.45], [-4.0, 2.23, 29.68], [-1.99, 1.16, 7.47], [-3.99, 4.62, 9.01], [-5.99, 5.78, 9.79], [-5.99, 5.78, 12.23], [-5.99, 3.47, 13.06], [-6.0, 3.46, 15.5], [-4.0, 4.62, 16.32], [-4.0, 4.62, 18.77], [-6.0, 5.77, 19.59], [-6.0, 5.77, 22.04], [-6.0, 3.46, 22.85], [-5.97, 3.47, 25.32], [-4.0, 4.63, 26.26], [-3.96, 4.54, 28.78], [-6.09, 5.8, 29.32], [-3.99, 4.62, 7.47], [-9.99, 1.16, 9.01], [-11.99, 2.31, 9.79], [-11.99, 2.31, 12.23], [-12.0, 0.0, 13.06], [0.0, 0.0, 15.5], [-10.0, 1.15, 16.32], [-10.0, 1.15, 18.77], [-12.0, 2.31, 19.59], [-12.0, 2.31, 22.04], [0.0, 0.0, 22.85], [-11.98, 0.0, 25.3], [-10.02, 1.17, 26.26], [-10.06, 1.08, 28.78], [-0.19, 2.36, 29.26], [-9.99, 1.16, 7.47], [-11.99, 4.62, 9.01], [-1.99, 5.78, 9.79], [-1.99, 5.78, 12.23], [-1.99, 3.47, 13.06], [-2.0, 3.46, 15.5], [-0.0, 4.62, 16.32], [-0.0, 4.62, 18.77], [-2.0, 5.77, 19.59], [-2.0, 5.77, 22.04], [-2.0, 3.46, 22.85], [-2.04, 3.47, 25.3], [-12.0, 4.6, 26.04], [-11.87, 4.66, 28.45], [-1.83, 5.82, 29.26], [-11.99, 4.62, 7.47], [-6.7, 5.97, 48.53], [-7.33, 2.47, 48.53], [-9.29, 2.49, 47.13], [-4.74, 5.95, 47.13], [-7.72, 5.95, 47.3], [-6.3, 2.49, 47.3], [-8.74, 4.67, 47.37], [-5.28, 3.77, 47.37], [-8.75, 0.3, 47.34], [-5.28, 1.2, 47.34], [-7.21, 2.5, 45.93], [-6.82, 5.93, 45.93], [-9.75, 2.51, 44.85], [-10.27, 5.94, 44.85], [-6.3, 5.96, 43.58], [-7.72, 2.49, 43.58], [-4.74, 2.49, 43.55], [-9.29, 5.96, 43.55], [-5.73, 1.21, 43.59], [-8.3, 0.31, 43.58], [-5.73, 3.78, 43.56], [-8.3, 4.67, 43.55], [-10.2, 5.97, 42.21], [-9.82, 2.49, 42.21], [-6.82, 5.96, 41.27], [-7.2, 2.49, 41.26], [-9.32, 2.49, 39.9], [-4.71, 5.96, 39.9], [-7.72, 5.96, 39.9], [-6.31, 2.49, 39.9], [-8.66, 4.63, 39.91], [-5.36, 3.82, 39.9], [-8.66, 0.35, 39.89], [-5.36, 1.17, 39.89], [-7.2, 2.5, 38.53], [-6.82, 5.95, 38.53], [-9.82, 2.5, 37.59], [-10.2, 5.95, 37.59], [-6.3, 5.96, 36.28], [-7.72, 2.49, 36.28], [-4.74, 2.5, 36.24], [-9.29, 5.96, 36.25], [-5.72, 1.21, 36.19], [-8.29, 0.31, 36.22], [-5.73, 3.78, 36.21], [-8.3, 4.67, 36.2], [-10.27, 5.97, 34.93], [-9.73, 2.47, 34.96], [-6.79, 5.95, 33.84], [-7.23, 2.55, 33.84], [-9.3, 2.5, 32.77], [-4.73, 5.95, 32.77], [-7.65, 5.96, 32.45], [-6.37, 2.5, 32.45], [-8.64, 4.66, 32.41], [-5.36, 3.78, 32.36], [-8.66, 0.31, 32.42], [-5.38, 1.2, 32.49], [-7.52, 2.45, 31.15], [-6.5, 5.97, 31.15], [-0.7, 5.97, 48.53], [-1.33, 2.47, 48.53], [-3.29, 2.49, 47.13], [-10.74, 5.95, 47.13], [-1.72, 5.95, 47.3], [-0.3, 2.49, 47.3], [-2.74, 4.67, 47.37], [-11.28, 3.77, 47.37], [-2.74, 0.3, 47.34], [-11.28, 1.2, 47.34], [-1.21, 2.5, 45.93], [-0.82, 5.93, 45.93], [-3.75, 2.51, 44.85], [-4.27, 5.94, 44.85], [-0.3, 5.96, 43.58], [-1.72, 2.49, 43.58], [-10.74, 2.49, 43.55], [-3.29, 5.96, 43.55], [-11.73, 1.21, 43.59], [-2.3, 0.31, 43.58], [-11.73, 3.78, 43.56], [-2.29, 4.67, 43.55], [-4.2, 5.97, 42.21], [-3.82, 2.49, 42.21], [-0.82, 5.96, 41.27], [-1.2, 2.49, 41.26], [-3.32, 2.49, 39.9], [-10.71, 5.96, 39.9], [-1.72, 5.96, 39.9], [-0.31, 2.49, 39.9], [-2.66, 4.63, 39.91], [-11.36, 3.82, 39.9], [-2.66, 0.35, 39.89], [-11.37, 1.17, 39.89], [-1.2, 2.5, 38.53], [-0.82, 5.95, 38.53], [-3.82, 2.5, 37.59], [-4.2, 5.95, 37.59], [-0.29, 5.96, 36.26], [-1.73, 2.49, 36.26], [-10.74, 2.49, 36.25], [-3.28, 5.95, 36.25], [-11.74, 1.21, 36.21], [-2.29, 0.31, 36.19], [-11.73, 3.78, 36.18], [-2.28, 4.67, 36.21], [-4.29, 5.94, 34.96], [-3.75, 2.51, 34.94], [-0.77, 5.97, 33.74], [-1.26, 2.48, 33.74], [-3.36, 2.5, 32.68], [-10.67, 5.97, 32.68], [-1.8, 5.97, 32.48], [-0.22, 2.51, 32.48], [-2.8, 4.67, 32.47], [-11.21, 3.8, 32.52], [-2.82, 0.33, 32.49], [-11.22, 1.21, 32.45], [-1.02, 2.54, 30.97], [-0.99, 5.98, 30.97]], "relaxed_positions_A": [[-5.99, 1.16, 9.01], [-7.99, 2.31, 9.79], [-7.99, 2.31, 12.23], [-7.99, 0.0, 13.06], [-8.0, 0.0, 15.5], [-6.0, 1.15, 16.32], [-6.0, 1.15, 18.77], [-8.0, 2.31, 19.59], [-8.0, 2.31, 22.04], [-8.0, 0.0, 22.85], [-8.03, 0.03, 25.33], [-6.0, 1.17, 26.1], [-5.89, 1.2, 28.54], [-7.92, 2.33, 29.29], [-5.99, 1.16, 7.47], [-7.99, 4.62, 9.01], [-9.99, 5.78, 9.79], [-9.99, 5.78, 12.23], [-10.0, 3.47, 13.06], [-10.0, 3.46, 15.5], [-8.0, 4.62, 16.32], [-8.0, 4.62, 18.77], [-10.0, 5.77, 19.59], [-10.0, 5.77, 22.04], [-10.0, 3.46, 22.85], [-9.99, 3.45, 25.29], [-8.01, 4.63, 26.1], [-8.13, 4.67, 28.55], [-10.04, 5.7, 29.67], [-7.99, 4.62, 7.47], [-1.99, 1.16, 9.01], [-3.99, 2.31, 9.79], [-3.99, 2.31, 12.23], [-3.99, 0.0, 13.06], [-4.0, 0.0, 15.5], [-2.0, 1.15, 16.32], [-2.0, 1.15, 18.77], [-4.0, 2.31, 19.59], [-4.0, 2.31, 22.04], [-4.0, 0.0, 22.85], [-4.02, 6.92, 25.29], [-2.02, 1.15, 26.03], [-2.15, 1.17, 28.44], [-3.98, 2.23, 29.68], [-1.99, 1.16, 7.47], [-3.99, 4.62, 9.01], [-5.99, 5.78, 9.79], [-5.99, 5.78, 12.23], [-5.99, 3.47, 13.06], [-6.0, 3.46, 15.5], [-4.0, 4.62, 16.32], [-4.0, 4.62, 18.77], [-6.0, 5.77, 19.59], [-6.0, 5.77, 22.04], [-6.0, 3.46, 22.85], [-5.98, 3.5, 25.33], [-4.0, 4.65, 26.25], [-3.97, 4.54, 28.79], [-6.1, 5.79, 29.29], [-3.99, 4.62, 7.47], [-9.99, 1.16, 9.01], [-11.99, 2.31, 9.79], [-11.99, 2.31, 12.23], [-12.0, 0.0, 13.06], [0.0, 0.0, 15.5], [-10.0, 1.15, 16.32], [-10.0, 1.15, 18.77], [-12.0, 2.31, 19.59], [-12.0, 2.31, 22.04], [0.0, 0.0, 22.85], [-11.98, 0.02, 25.31], [-10.01, 1.19, 26.25], [-10.04, 1.08, 28.79], [-0.18, 2.34, 29.22], [-9.99, 1.16, 7.47], [-11.99, 4.62, 9.01], [-1.99, 5.78, 9.79], [-1.99, 5.78, 12.23], [-1.99, 3.47, 13.06], [-2.0, 3.46, 15.5], [0.0, 4.62, 16.32], [0.0, 4.62, 18.77], [-2.0, 5.77, 19.59], [-2.0, 5.77, 22.04], [-2.0, 3.46, 22.85], [-2.03, 3.49, 25.31], [-11.99, 4.61, 26.02], [-11.86, 4.64, 28.44], [-1.83, 5.8, 29.22], [-11.99, 4.62, 7.47], [-6.7, 5.96, 48.52], [-7.32, 2.47, 48.52], [-9.29, 2.49, 47.11], [-4.74, 5.95, 47.11], [-7.72, 5.95, 47.28], [-6.3, 2.48, 47.29], [-8.74, 4.67, 47.35], [-5.28, 3.77, 47.36], [-8.74, 0.3, 47.32], [-5.28, 1.2, 47.32], [-7.21, 2.5, 45.91], [-6.81, 5.93, 45.91], [-9.75, 2.5, 44.84], [-10.27, 5.94, 44.84], [-6.3, 5.95, 43.57], [-7.72, 2.49, 43.57], [-4.74, 2.49, 43.54], [-9.28, 5.95, 43.54], [-5.72, 1.2, 43.57], [-8.3, 0.31, 43.57], [-5.73, 3.78, 43.55], [-8.29, 4.67, 43.54], [-10.2, 5.96, 42.2], [-9.82, 2.48, 42.2], [-6.82, 5.96, 41.25], [-7.2, 2.49, 41.25], [-9.32, 2.49, 39.88], [-4.71, 5.96, 39.89], [-7.71, 5.96, 39.88], [-6.31, 2.49, 39.88], [-8.66, 4.63, 39.89], [-5.36, 3.82, 39.89], [-8.66, 0.35, 39.88], [-5.36, 1.16, 39.88], [-7.2, 2.5, 38.52], [-6.82, 5.95, 38.52], [-9.82, 2.5, 37.57], [-10.2, 5.95, 37.57], [-6.3, 5.96, 36.23], [-7.72, 2.49, 36.22], [-4.74, 2.49, 36.23], [-9.28, 5.96, 36.23], [-5.73, 1.2, 36.19], [-8.28, 0.31, 36.21], [-5.74, 3.78, 36.2], [-8.29, 4.67, 36.18], [-10.27, 5.97, 34.92], [-9.73, 2.46, 34.95], [-6.79, 5.95, 33.81], [-7.23, 2.51, 33.81], [-9.3, 2.46, 32.74], [-4.72, 5.92, 32.74], [-7.65, 5.93, 32.42], [-6.37, 2.47, 32.42], [-8.65, 4.64, 32.41], [-5.34, 3.74, 32.34], [-8.67, 0.28, 32.37], [-5.37, 1.18, 32.45], [-7.54, 2.45, 31.13], [-6.48, 5.94, 31.13], [-0.69, 5.96, 48.52], [-1.32, 2.47, 48.52], [-3.28, 2.49, 47.11], [-10.74, 5.95, 47.11], [-1.72, 5.95, 47.28], [-0.3, 2.48, 47.29], [-2.74, 4.67, 47.35], [-11.28, 3.77, 47.36], [-2.74, 0.3, 47.32], [-11.28, 1.2, 47.32], [-1.2, 2.5, 45.91], [-0.81, 5.93, 45.91], [-3.75, 2.5, 44.84], [-4.27, 5.94, 44.84], [-0.3, 5.95, 43.57], [-1.72, 2.49, 43.57], [-10.74, 2.49, 43.54], [-3.28, 5.95, 43.54], [-11.72, 1.2, 43.57], [-2.3, 0.31, 43.57], [-11.73, 3.78, 43.55], [-2.29, 4.67, 43.54], [-4.2, 5.96, 42.2], [-3.82, 2.48, 42.2], [-0.82, 5.96, 41.25], [-1.2, 2.49, 41.25], [-3.32, 2.49, 39.88], [-10.71, 5.96, 39.89], [-1.71, 5.96, 39.88], [-0.31, 2.49, 39.88], [-2.66, 4.63, 39.89], [-11.36, 3.82, 39.89], [-2.66, 0.35, 39.88], [-11.36, 1.16, 39.88], [-1.2, 2.5, 38.52], [-0.82, 5.95, 38.52], [-3.82, 2.5, 37.57], [-4.2, 5.95, 37.57], [-0.29, 5.95, 36.2], [-1.72, 2.49, 36.2], [-10.74, 2.48, 36.23], [-3.28, 5.95, 36.23], [-11.74, 1.2, 36.2], [-2.28, 0.31, 36.18], [-11.74, 3.77, 36.17], [-2.28, 4.67, 36.19], [-4.29, 5.94, 34.94], [-3.75, 2.51, 34.92], [-0.75, 5.94, 33.72], [-1.26, 2.45, 33.72], [-3.36, 2.47, 32.66], [-10.66, 5.94, 32.66], [-1.79, 5.94, 32.46], [-0.23, 2.48, 32.46], [-2.79, 4.64, 32.47], [-11.21, 3.77, 32.52], [-2.81, 0.3, 32.49], [-11.23, 1.18, 32.45], [-1.01, 2.52, 30.95], [-1.0, 5.97, 30.95]], "largest_force_eV_per_A": 0.013}, "notes_on_the_results": {"warnings": ["In the slab of CaCrO₄, the elements' potentials have shifted from the bulk's by amounts that differ by 0.40 eV, and their mean places its edges.", "In r²SCAN's narrower gaps the two crystals' bands overlap, so charge that passes between them may make the offsets too small."]}, "run_times": ["structure search with the learned potential PET-MAD and D3 (210 atoms): 635 s on 16 vCPUs (AMD EPYC).", "r²SCAN+rVV10 potentials and edges of a bulk crystal in our DFT code, 2 runs (2 to 12 atoms): 3 to 6 s each on 16 vCPUs (AMD EPYC, Intel Xeon).", "HSE06 band edges of a bulk crystal in our DFT code, 2 runs (2 to 12 atoms): 4 to 11 s each on 16 vCPUs (AMD EPYC, Intel Xeon).", "r²SCAN+rVV10 relaxation of a slab in our DFT code, 3 runs (90 to 210 atoms): 66 to 743 s each on 16 vCPUs (AMD EPYC).", "r²SCAN+rVV10 single point of a slab in our DFT code, 3 runs (90 to 210 atoms): 42 to 565 s each on 16 vCPUs (AMD EPYC)."]}